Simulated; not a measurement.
{"material": "I4₁/amd Mo₂N(001) on I4/mmm Ba₂HfS₄(001)", "family": "metals on semiconductors and insulators", "design": {"substrate": "Ba2HfS4", "film": "Mo2N", "fit": 1}, "method": "One abrupt interface between two stoichiometric slabs in vacuum, at 0 K, with the film strained to the substrate. Indices are on the axes of each space group's standard setting. Each crystal was relaxed beforehand in r²SCAN+rVV10 in VASP. The learned potential PET-MAD ranked its faces and endings, and with D3 chose the arrangement, and but for magnetic metals and some other magnets set the film's thinning and inner displacements and each slab's far face, which DFT holds as they are. r²SCAN+rVV10 in our DFT code (PAW, 480 eV, dipole correction) relaxed up to 6 Å on each side of the interface, and the same atoms of each slab alone, for up to three pairs of endings. The values are those of the pair with the highest work of separation less the cost of its two cuts, which is the potential's less what the bare slabs gain in DFT. Band edges are those of the unstrained bulk crystals in HSE06, plus any spin–orbit shift from r²SCAN in VASP, lined up by the atoms' potentials in each slab's middle, and followed to the interface along any field there.", "check_against_measurements": {"summary": "The barriers were compared with published measurements on 249 pairs, whatever face was measured and with a pair's two barriers related by its measured gap, and were 0.45 eV off for electrons and 0.53 for holes (root mean square), with the largest misses on wide gaps. Their differences between two substrates under one metal beat predicting none, though for electrons only narrowly without the gaps of over 5 eV, but those between two metals on one substrate didn't: they were 0.44 eV off against 0.38, though 70% of those measured at 0.2 eV or more had the right sign. The works were compared with those of 62 pairs, mostly from liquid drops on ceramics or glass and then raised by 28% (the median by which the solid metals' calculated surface energies exceed their liquids' measured surface tensions), and were 0.76 J/m² too high on average, most of all on nitrides, SiC and diamond, and their differences were worse than predicting none (1.04 against 0.54 J/m²). The dipole is unchecked. Where two metals' barriers were calculated to differ by 0.65 eV or more, the measured difference was typically a third of that, so a ranking of metals is the calculation's, and may not hold in real contacts. The 25 electron barriers that were calculated at 0.6 eV or less, with 1.5 eV or more for holes, were 0.5 eV too low on average. About a fifth of the library was added after this comparison: most of its magnets, ordered alloys and semimetals, every crystal of over 24 atoms, and those with Pr, Nd or a noble gas. Eleven electron barriers with those metals, seven of them Cr's, were then 0.77 eV off, or 0.43 without Cr on BN, which was 2.2 eV too low. Three more were stopped unfinished.", "properties": {"electron barrier": {"bar": "missed, with an error in a change of substrate of 0.63 eV, against a bar of 0.40 and 1.31 for predicting no change", "least_change_taken_as_resolved": "0.65 eV"}, "hole barrier": {"bar": "missed, with an error in a change of substrate of 0.80 eV, against a bar of 0.40 and 1.71 for predicting no change", "least_change_taken_as_resolved": "0.8 eV"}}, "failed": {"a barrier's change between two metals on one substrate": "an error of 0.44 eV, against a bar of 0.40 and 0.38 for predicting no change", "work of separation": "an error in a change of 1.04 J/m², against a bar of 0.45 and 0.54 for predicting no change"}}, "known_limit": "Against measurements of liquid metals on crystals with a gap, this method's works of separation did worse than predicting no change. They are those of ideal, clean faces, and can be many times the measured ones, above all on diamond, SiC and nitrides. Our DFT code often warns that a k-mesh, which is shifted off Γ, lacks the crystal's symmetry. For 107 bulk crystals with that warning, the HSE06 gaps were within 0.1 eV of VASP's. Its effect on the slabs is untested.", "warnings": ["Nothing tests how far the two crystals would react in time, or whether this interface could be grown. Other faces, endings or oxygen contents can give very different values."], "caution": "Some of these results are doubtful; see the notes after them.", "substrate": {"formula": "Ba2HfS4", "space_group": "I4/mmm", "lattice_lengths_A": [4.922, 4.922, 15.737], "face": "(001)", "cells_in_the_ending": 1, "outer_planes_before_relaxing": "S, Ba at 0.3 Å, HfS₂ at 2.6 Å", "on_the_relaxed_bare_face": "each element's outermost atom lies at a depth of 0.0 Å for S, 0.4 Å for Ba and 2.5 Å for Hf", "hse06_gap_eV": 1.62, "r2scan_rvv10_gap_without_spin_orbit_coupling_eV": 1.15, "spin_orbit_coupling_included": true, "bare_ionisation_energy_eV": 4.9, "bare_electron_affinity_eV": 3.28}, "film": {"formula": "Mo2N", "space_group": "I4_1/amd", "lattice_lengths_A": [4.255, 4.255, 7.913], "face": "(001)", "cells_in_the_ending": 1, "outer_planes_before_relaxing": "Mo₂N, Mo₂N at 2.1 Å", "on_the_relaxed_bare_face": "each element's outermost atom lies at a depth of 0.0 Å for N and 0.2 Å for Mo", "note": "The lattice lengths are the unstrained crystal's, and the bare levels the strained film's.", "bare_work_function_eV": 3.63}, "fit": "5 cells of Mo₂N(001) on 4 of Ba₂HfS₄(001), with [2-10] along [010], in 96.9 Å² and 174 atoms; the film is strained by +3.5% and +3.5% in the plane and −3.0% along its normal", "values": {"electron_barrier_eV": -0.68, "hole_barrier_eV": 2.3, "work_of_separation_J_per_m2": 1.26, "shortest_distance_across_A": 2.57, "interface_dipole_eV": 1.03}, "standard_errors": {"electron_barrier_eV": 0.68, "hole_barrier_eV": 0.68, "interface_dipole_eV": 0.68}, "definitions": {"electron_barrier_eV": "The substrate's conduction edge less the Fermi level.", "hole_barrier_eV": "The Fermi level less the substrate's valence edge.", "work_of_separation_J_per_m2": "The energy to part the interface into two relaxed slabs, with the film still strained.", "shortest_distance_across_A": "The shortest distance between an atom of the substrate and one of the film.", "interface_dipole_eV": "How far joining raises the film's levels against the substrate's, from where a common vacuum level puts them.", "standard_errors": "Rough allowances for tied endings, a field in a slab, charge in r²SCAN's bands or a semimetal's gap on the k-mesh. They aren't statistical, and leave out the method's own error."}, "search": ["the learned potential PET-MAD, with D3's dispersion, relaxed 32 placings, and has a work of separation of 1.36 J/m² for this one", "Ba₂HfS₄ ends, before relaxing and in one cell of its face, in S, Ba at 0.3 Å, HfS₂ at 2.6 Å", "Mo₂N ends, before relaxing and in one cell of its face, in Mo₂N, Mo₂N at 2.1 Å"], "other_endings": [], "bonding": "shortest distance across 2.57 Å (Mo–S, the film's atom first); contacts within 1.17 times their covalent radii and 0.7 Å of both atoms' shortest: Mo–S 8.3 per nm² at 2.57–2.74 Å, N–Ba 1.0 per nm² at 2.69 Å, Mo–Ba 2.1 per nm² at 3.05–3.16 Å", "structure": {"cell_A": [[9.844, 0.0, 0.0], [0.0, 9.844, 0.0], [0.0, 0.0, 46.08]], "symbols": "S Ba Hf S S Ba S S Ba Hf S S Ba S S Ba Hf S S Ba S S Ba Hf S S Ba S S Ba Hf S S Ba S S Ba Hf S S Ba S S Ba Hf S S Ba S S Ba Hf S S Ba S S Ba Hf S S Ba S S Ba Hf S S Ba S S Ba Hf S S Ba S S Ba Hf S S Ba S Mo N Mo Mo N Mo Mo N Mo Mo N Mo Mo N Mo Mo N Mo Mo N Mo Mo N Mo Mo N Mo Mo N Mo Mo N Mo Mo N Mo Mo N Mo Mo N Mo Mo N Mo Mo N Mo Mo N Mo Mo N Mo Mo N Mo Mo N Mo Mo N Mo Mo N Mo Mo N Mo Mo N Mo Mo N Mo Mo N Mo Mo N Mo Mo N Mo Mo N Mo Mo N Mo", "substrate_atoms": 84, "positions_from_the_learned_potential_A": [[4.92, 4.92, 6.61], [2.46, 2.46, 7.03], [4.92, 4.92, 9.13], [2.46, 4.92, 9.17], [4.93, 2.46, 9.17], [2.46, 2.46, 11.41], [4.92, 4.92, 11.73], [2.46, 2.46, 14.48], [4.92, 4.92, 14.8], [2.46, 2.46, 17.04], [4.92, 2.46, 17.04], [2.46, 4.92, 17.04], [0.0, 0.0, 19.28], [2.46, 2.46, 19.59], [4.92, 4.92, 22.35], [2.46, 2.46, 22.67], [0.01, 0.05, 24.83], [2.47, 9.83, 25.02], [0.02, 2.51, 24.85], [2.41, 2.5, 26.99], [9.8, 0.38, 27.55], [4.92, 9.84, 6.61], [2.46, 7.38, 7.03], [4.92, 9.84, 9.13], [2.46, 9.84, 9.17], [4.93, 7.38, 9.17], [2.46, 7.38, 11.41], [4.92, 9.84, 11.73], [2.46, 7.38, 14.48], [4.92, 9.84, 14.8], [2.46, 7.38, 17.04], [4.92, 7.38, 17.04], [2.46, 9.84, 17.04], [0.0, 4.92, 19.28], [2.46, 7.38, 19.59], [4.92, 9.84, 22.35], [2.46, 7.38, 22.67], [9.82, 4.96, 24.83], [2.46, 4.95, 25.0], [0.04, 7.42, 24.97], [2.48, 7.38, 27.05], [9.58, 5.04, 27.57], [9.84, 4.92, 6.61], [7.39, 2.46, 7.03], [0.0, 4.92, 9.13], [7.38, 4.92, 9.17], [0.0, 2.46, 9.17], [7.38, 2.46, 11.41], [9.84, 4.92, 11.73], [7.38, 2.46, 14.48], [9.84, 4.92, 14.8], [7.38, 2.46, 17.04], [9.84, 2.46, 17.04], [7.38, 4.92, 17.04], [4.92, 0.0, 19.28], [7.38, 2.46, 19.59], [9.84, 4.92, 22.35], [7.38, 2.46, 22.67], [4.94, 9.81, 24.82], [7.4, 9.83, 24.85], [4.89, 2.41, 24.88], [7.38, 2.46, 26.9], [5.23, 9.69, 27.6], [9.84, 9.84, 6.61], [7.39, 7.38, 7.03], [0.0, 9.84, 9.13], [7.38, 9.84, 9.17], [0.0, 7.38, 9.17], [7.38, 7.38, 11.41], [9.84, 9.84, 11.73], [7.38, 7.38, 14.48], [9.84, 9.84, 14.8], [7.38, 7.38, 17.04], [9.84, 7.38, 17.04], [7.38, 9.84, 17.04], [4.92, 4.92, 19.28], [7.38, 7.38, 19.59], [9.84, 9.84, 22.35], [7.38, 7.38, 22.67], [4.91, 4.87, 24.83], [7.36, 4.94, 24.86], [4.9, 7.34, 24.99], [7.41, 7.39, 26.9], [4.98, 4.51, 27.58], [3.51, 0.34, 39.23], [5.37, 1.51, 39.47], [2.41, 7.38, 39.12], [2.45, 2.41, 37.52], [3.35, 0.48, 37.29], [1.4, 9.37, 37.35], [4.38, 3.4, 35.6], [2.36, 2.4, 35.45], [3.43, 0.47, 35.27], [5.38, 1.46, 33.68], [4.49, 3.47, 33.57], [4.44, 8.37, 33.4], [3.48, 0.4, 31.69], [5.54, 1.55, 31.61], [2.48, 7.37, 31.39], [2.5, 2.48, 30.13], [3.13, 0.48, 29.6], [1.15, 9.41, 29.69], [5.47, 6.25, 39.23], [7.34, 7.41, 39.47], [4.38, 3.44, 39.12], [4.42, 8.32, 37.52], [5.31, 6.38, 37.29], [3.36, 5.43, 37.35], [6.35, 9.3, 35.6], [4.33, 8.31, 35.45], [5.4, 6.38, 35.27], [7.34, 7.36, 33.79], [6.46, 9.38, 33.56], [6.46, 4.42, 33.41], [5.36, 6.4, 31.66], [7.42, 7.42, 31.79], [4.59, 3.49, 31.5], [4.54, 8.48, 29.83], [5.5, 6.55, 29.58], [3.76, 5.3, 29.71], [9.41, 8.22, 39.23], [1.43, 9.38, 39.47], [8.32, 5.41, 39.12], [8.35, 0.45, 37.52], [9.25, 8.35, 37.29], [7.3, 7.4, 37.35], [0.44, 1.43, 35.6], [8.26, 0.44, 35.45], [9.34, 8.35, 35.27], [1.44, 9.33, 33.76], [0.56, 1.5, 33.57], [0.54, 6.44, 33.41], [9.42, 8.38, 31.65], [1.57, 9.34, 31.71], [8.47, 5.41, 31.51], [8.47, 0.51, 29.8], [9.26, 8.21, 29.56], [7.42, 7.31, 29.9], [1.54, 4.28, 39.23], [3.4, 5.44, 39.47], [0.44, 1.47, 39.12], [0.48, 6.35, 37.52], [1.38, 4.41, 37.29], [9.27, 3.46, 37.35], [2.41, 7.33, 35.6], [0.39, 6.34, 35.45], [1.47, 4.41, 35.27], [3.39, 5.38, 33.76], [2.51, 7.4, 33.53], [2.55, 2.45, 33.41], [1.44, 4.52, 31.66], [3.45, 5.46, 31.74], [0.41, 1.43, 31.51], [0.41, 6.25, 29.78], [1.77, 4.38, 29.59], [9.59, 3.61, 29.71], [7.44, 2.31, 39.23], [9.3, 3.48, 39.47], [6.35, 9.34, 39.12], [6.39, 4.38, 37.52], [7.28, 2.45, 37.29], [5.33, 1.49, 37.35], [8.32, 5.37, 35.6], [6.29, 4.37, 35.45], [7.37, 2.44, 35.27], [9.27, 3.4, 33.74], [8.41, 5.43, 33.58], [8.38, 0.53, 33.41], [7.44, 2.49, 31.6], [9.43, 3.44, 31.72], [6.38, 9.38, 31.48], [6.38, 4.49, 29.79], [7.56, 2.56, 29.57], [5.01, 1.3, 29.68]], "relaxed_positions_A": [[4.92, 4.92, 6.61], [2.46, 2.46, 7.03], [4.92, 4.92, 9.13], [2.46, 4.92, 9.17], [4.93, 2.46, 9.17], [2.46, 2.46, 11.41], [4.92, 4.92, 11.73], [2.46, 2.46, 14.48], [4.92, 4.92, 14.8], [2.46, 2.46, 17.04], [4.92, 2.46, 17.04], [2.46, 4.92, 17.04], [0.0, 0.0, 19.28], [2.46, 2.46, 19.59], [4.92, 4.92, 22.35], [2.46, 2.46, 22.67], [0.01, 0.03, 24.86], [2.47, 9.84, 24.98], [-0.0, 2.5, 24.87], [2.44, 2.49, 26.98], [9.83, 0.26, 27.54], [4.92, 9.84, 6.61], [2.46, 7.38, 7.03], [4.92, 9.84, 9.13], [2.46, 9.84, 9.17], [4.93, 7.38, 9.17], [2.46, 7.38, 11.41], [4.92, 9.84, 11.73], [2.46, 7.38, 14.48], [4.92, 9.84, 14.8], [2.46, 7.38, 17.04], [4.92, 7.38, 17.04], [2.46, 9.84, 17.04], [0.0, 4.92, 19.28], [2.46, 7.38, 19.59], [4.92, 9.84, 22.35], [2.46, 7.38, 22.67], [9.83, 4.94, 24.84], [2.46, 4.93, 24.97], [0.02, 7.41, 24.94], [2.47, 7.38, 27.0], [9.67, 5.07, 27.59], [9.84, 4.92, 6.61], [7.39, 2.46, 7.03], [0.0, 4.92, 9.13], [7.38, 4.92, 9.17], [0.0, 2.46, 9.17], [7.38, 2.46, 11.41], [9.84, 4.92, 11.73], [7.38, 2.46, 14.48], [9.84, 4.92, 14.8], [7.38, 2.46, 17.04], [9.84, 2.46, 17.04], [7.38, 4.92, 17.04], [4.92, 0.0, 19.28], [7.38, 2.46, 19.59], [9.84, 4.92, 22.35], [7.38, 2.46, 22.67], [4.93, 9.83, 24.84], [7.4, 9.84, 24.87], [4.91, 2.42, 24.88], [7.38, 2.46, 26.94], [5.12, 9.68, 27.59], [9.84, 9.84, 6.61], [7.39, 7.38, 7.03], [0.0, 9.84, 9.13], [7.38, 9.84, 9.17], [0.0, 7.38, 9.17], [7.38, 7.38, 11.41], [9.84, 9.84, 11.73], [7.38, 7.38, 14.48], [9.84, 9.84, 14.8], [7.38, 7.38, 17.04], [9.84, 7.38, 17.04], [7.38, 9.84, 17.04], [4.92, 4.92, 19.28], [7.38, 7.38, 19.59], [9.84, 9.84, 22.35], [7.38, 7.38, 22.67], [4.92, 4.89, 24.86], [7.37, 4.93, 24.87], [4.91, 7.37, 24.93], [7.38, 7.39, 26.88], [4.98, 4.68, 27.52], [3.54, 0.35, 39.29], [5.4, 1.51, 39.52], [2.44, 7.38, 39.18], [2.48, 2.42, 37.58], [3.38, 0.49, 37.35], [1.43, 9.38, 37.41], [4.41, 3.4, 35.66], [2.39, 2.41, 35.5], [3.46, 0.48, 35.32], [5.43, 1.48, 33.72], [4.42, 3.46, 33.59], [4.43, 8.36, 33.44], [3.45, 0.38, 31.68], [5.51, 1.51, 31.63], [2.48, 7.37, 31.43], [2.5, 2.48, 30.14], [3.11, 0.44, 29.61], [1.22, 9.49, 29.73], [5.5, 6.26, 39.29], [7.36, 7.42, 39.52], [4.41, 3.45, 39.18], [4.45, 8.33, 37.58], [5.34, 6.39, 37.35], [3.39, 5.44, 37.41], [6.38, 9.31, 35.66], [4.36, 8.32, 35.5], [5.43, 6.39, 35.32], [7.37, 7.37, 33.83], [6.41, 9.37, 33.59], [6.44, 4.42, 33.45], [5.37, 6.42, 31.75], [7.41, 7.42, 31.85], [4.61, 3.51, 31.51], [4.56, 8.41, 29.86], [5.5, 6.49, 29.67], [3.74, 5.25, 29.74], [9.44, 8.23, 39.29], [1.46, 9.39, 39.52], [8.35, 5.42, 39.18], [8.38, 0.45, 37.58], [9.28, 8.36, 37.35], [7.33, 7.41, 37.41], [0.47, 1.44, 35.66], [8.29, 0.44, 35.5], [9.37, 8.36, 35.32], [1.49, 9.34, 33.8], [0.5, 1.47, 33.61], [0.52, 6.44, 33.45], [9.39, 8.34, 31.75], [1.53, 9.31, 31.77], [8.51, 5.43, 31.52], [8.45, 0.56, 29.84], [9.29, 8.25, 29.67], [7.42, 7.33, 29.93], [1.57, 4.29, 39.29], [3.43, 5.45, 39.52], [0.47, 1.48, 39.18], [0.51, 6.36, 37.58], [1.41, 4.42, 37.35], [9.3, 3.47, 37.41], [2.44, 7.34, 35.66], [0.42, 6.35, 35.5], [1.5, 4.42, 35.32], [3.42, 5.4, 33.8], [2.47, 7.38, 33.56], [2.52, 2.43, 33.4], [1.46, 4.5, 31.7], [3.45, 5.46, 31.77], [0.4, 1.43, 31.53], [0.42, 6.34, 29.85], [1.77, 4.43, 29.64], [9.69, 3.6, 29.72], [7.47, 2.32, 39.29], [9.33, 3.48, 39.52], [6.38, 9.35, 39.18], [6.42, 4.39, 37.58], [7.31, 2.45, 37.35], [5.36, 1.5, 37.41], [8.35, 5.37, 35.66], [6.32, 4.38, 35.5], [7.4, 2.45, 35.32], [9.3, 3.4, 33.77], [8.37, 5.41, 33.61], [8.35, 0.52, 33.44], [7.43, 2.47, 31.68], [9.37, 3.46, 31.72], [6.33, 9.34, 31.49], [6.42, 4.41, 29.84], [7.52, 2.52, 29.62], [4.95, 1.31, 29.69]], "largest_force_eV_per_A": 0.077}, "notes_on_the_results": {"warnings": ["The Fermi level has reached r²SCAN's own conduction band, whose carriers hold it back, so the barriers are less sure. The edges are read just behind the relaxed atoms.", "A negative barrier's size isn't reliable, since the edges were corrected after the charge had settled, and the k-mesh misses the band's extremum. It means that there is little or no barrier, and that the other is about the gap."]}, "run_times": ["structure search with the learned potential PET-MAD and D3 (174 atoms): 254 s on 16 vCPUs (AMD EPYC).", "r²SCAN+rVV10 potentials and edges of a bulk crystal in our DFT code (7 atoms): 10 s on 16 vCPUs (AMD EPYC).", "HSE06 band edges of a bulk crystal in our DFT code (7 atoms): 9 s on 16 vCPUs (AMD EPYC).", "r²SCAN+rVV10 relaxation of a slab in our DFT code, 3 runs (84 to 174 atoms): 82 to 780 s each on 16 vCPUs (AMD EPYC).", "r²SCAN+rVV10 single point of a slab in our DFT code (174 atoms): 427 s on 60 vCPUs (Intel Xeon).", "r²SCAN+rVV10 single point of a slab in our DFT code, 2 runs (84 to 90 atoms): 113 to 159 s each on 16 vCPUs (AMD EPYC)."]}